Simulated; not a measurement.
{"material": "Cmcm Sr₂Ta₂O₇(010) on Pnnm FeSe₂(101)", "family": "junctions of semiconductors and insulators", "design": {"substrate": "FeSe2", "film": "Sr2Ta2O7", "fit": 1}, "method": "One abrupt interface between two stoichiometric slabs in vacuum, at 0 K, with the film strained to the substrate. Indices are on the axes of each space group's standard setting. Each crystal was relaxed beforehand in r²SCAN+rVV10 in VASP. The learned potential PET-MAD ranked its faces and endings, and with D3 chose the arrangement, and but for magnetic metals and some other magnets set the film's thinning and inner displacements and each slab's far face, which DFT holds as they are. r²SCAN+rVV10 in our DFT code (PAW, 480 eV, dipole correction) relaxed up to 6 Å on each side of the interface, and the same atoms of each slab alone, for up to three pairs of endings. The values are those of the pair with the highest work of separation less the cost of its two cuts, which is the potential's less what the bare slabs gain in DFT. Band edges are those of the unstrained bulk crystals in HSE06, plus any spin–orbit shift, lined up by the atoms' potentials in each slab's middle, and followed to the interface along any field there. The spin–orbit shifts of FeSe₂ and Sr₂Ta₂O₇ are from r²SCAN in VASP.", "check_against_measurements": {"summary": "The valence offsets were compared with published measurements on 103 pairs, whatever face was measured, and the conduction offsets on 40, many of them derived from measured gaps. They were 0.91 and 0.93 eV off (root mean square). Half of the valence offsets were within 0.38 eV, but 19 missed by over 1 eV, and the worst by 3.9 eV. Sorted afterwards, those with a face that is said to be made neutral by a partly filled plane, or with a warning of a field, did no better than predicting no change, and those with a gap of over 6 eV were about 1.2 eV off. The work and the dipole are unchecked. About a fifth of the library was added after this comparison: most of its magnets, ordered alloys and semimetals, every crystal of over 24 atoms, and those with Pr, Nd or a noble gas.", "properties": {"valence offset": {"bar": "missed, with a mean error in a change of 0.92 eV, against a bar of 0.35 and 1.76 for predicting no change", "least_change_taken_as_resolved": "0.95 eV"}, "conduction offset": {"bar": "missed, with a mean error in a change of 0.70 eV, against a bar of 0.35 and 1.42 for predicting no change", "least_change_taken_as_resolved": "0.95 eV"}}}, "known_limit": "Our DFT code often warns that a k-mesh, which is shifted off Γ, lacks the crystal's symmetry. For 107 bulk crystals with that warning, the HSE06 gaps were within 0.1 eV of VASP's. Its effect on the slabs is untested.", "warnings": ["Nothing tests how far the two crystals would react in time, or whether this interface could be grown. Other faces, endings or oxygen contents can give very different values."], "caution": "Some of these results are doubtful; see the notes after them.", "substrate": {"formula": "FeSe2", "space_group": "Pnnm", "lattice_lengths_A": [4.77, 5.745, 3.572], "face": "(101)", "cells_in_the_ending": 1, "outer_planes_before_relaxing": "Se₂, Fe₂ at 0.6 Å, Se₂ at 1.2 Å, Se₂ at 2.9 Å", "on_the_relaxed_bare_face": "each element's outermost atom lies at a depth of 0.0 Å for Se and 0.7 Å for Fe", "hse06_gap_eV": 1.55, "r2scan_rvv10_gap_without_spin_orbit_coupling_eV": 0.79, "spin_orbit_coupling_included": true, "bare_ionisation_energy_eV": 5.48, "bare_electron_affinity_eV": 3.92}, "film": {"formula": "Sr2Ta2O7", "space_group": "Cmcm", "lattice_lengths_A": [3.955, 27.185, 5.689], "face": "(010)", "cells_in_the_ending": 1, "outer_planes_before_relaxing": "SrO₂, TaO at 1.6 Å", "on_the_relaxed_bare_face": "each element's outermost atom lies at a depth of 0.0 Å for O, 0.5 Å for Sr and 1.2 Å for Ta", "note": "The lattice lengths are the unstrained crystal's, and the bare levels the strained film's.", "hse06_gap_eV": 4.36, "r2scan_rvv10_gap_without_spin_orbit_coupling_eV": 3.43, "spin_orbit_coupling_included": true, "bare_ionisation_energy_eV": 7.56, "bare_electron_affinity_eV": 3.21}, "fit": "3 cells of Sr₂Ta₂O₇(010) on 2 of FeSe₂(101), with [001] along [010], in 68.5 Å² and 228 atoms; the film is strained by +1.0% and +0.4% in the plane and −0.4% along its normal", "values": {"valence_offset_eV": -1.85, "conduction_offset_eV": 0.96, "work_of_separation_J_per_m2": 0.37, "shortest_distance_across_A": 3.13, "interface_dipole_eV": 0.24, "alignment": "straddling (type I), with the lower conduction edge in FeSe₂ and the higher valence edge in FeSe₂"}, "standard_errors": {}, "definitions": {"valence_offset_eV": "The film's valence edge less the substrate's.", "conduction_offset_eV": "The film's conduction edge less the substrate's.", "work_of_separation_J_per_m2": "The energy to part the interface into two relaxed slabs, with the film still strained.", "shortest_distance_across_A": "The shortest distance between an atom of the substrate and one of the film.", "interface_dipole_eV": "How far joining raises the film's levels against the substrate's, from where a common vacuum level puts them."}, "search": ["the learned potential PET-MAD, with D3's dispersion, relaxed 32 placings, and has a work of separation of 0.39 J/m² for this one", "FeSe₂ ends, before relaxing and in one cell of its face, in Se₂, Fe₂ at 0.6 Å, Se₂ at 1.2 Å, Se₂ at 2.9 Å", "Sr₂Ta₂O₇ ends, before relaxing and in one cell of its face, in SrO₂, TaO at 1.6 Å"], "other_endings": [], "bonding": "shortest distance across 3.13 Å (O–Se, the film's atom first); contacts within 1.17 times their covalent radii and 0.7 Å of both atoms' shortest: Sr–Se 5.8 per nm² at 3.29–3.52 Å", "structure": {"cell_A": [[5.745, 0.0, 0.0], [0.0, 11.919, 0.0], [0.0, 0.0, 64.0]], "symbols": "Se Se Fe Fe Se Se Se Se Fe Fe Se Se Se Se Fe Fe Se Se Se Se Fe Fe Se Se Se Se Fe Fe Se Se Se Se Fe Fe Se Se Se Se Fe Fe Se Se Se Se Fe Fe Se Se Se Se Fe Fe Se Se Se Se Fe Fe Se Se Se Se Fe Fe Se Se Se Se Fe Fe Se Se Se Se Fe Fe Se Se Se Se Fe Fe Se Se Se Se Fe Fe Se Se Se Se Fe Fe Se Se Sr O O Ta O O O Ta Sr O O O O Sr Ta O O O Ta O O Sr Sr O O Ta O O O Ta Sr O O O O Sr Ta O O O Ta O O Sr Sr O O Ta O O O Ta Sr O O O O Sr Ta O O O Ta O O Sr Sr O O Ta O O O Ta Sr O O O O Sr Ta O O O Ta O O Sr Sr O O Ta O O O Ta Sr O O O O Sr Ta O O O Ta O O Sr Sr O O Ta O O O Ta Sr O O O O Sr Ta O O O Ta O O Sr", "substrate_atoms": 96, "positions_from_the_learned_potential_A": [[2.11, 2.13, 7.73], [0.75, 5.12, 7.73], [0.08, 2.99, 8.46], [2.79, 0.01, 8.46], [3.63, 3.77, 8.83], [4.98, 0.79, 8.83], [2.11, 0.09, 10.58], [0.76, 3.07, 10.58], [0.0, 0.93, 11.14], [2.87, 3.91, 11.14], [3.63, 1.74, 11.76], [4.99, 4.72, 11.76], [2.12, 3.93, 13.39], [0.75, 0.95, 13.39], [0.0, 4.74, 14.0], [2.87, 1.76, 14.0], [3.62, 5.56, 14.61], [4.99, 2.58, 14.61], [2.12, 1.79, 16.25], [0.75, 4.77, 16.25], [0.0, 2.6, 16.86], [2.87, 5.58, 16.86], [3.62, 3.42, 17.47], [4.99, 0.44, 17.47], [2.12, 5.61, 19.11], [0.75, 2.63, 19.11], [0.0, 0.46, 19.72], [2.87, 3.44, 19.72], [3.62, 1.28, 20.33], [4.99, 4.26, 20.33], [2.12, 3.47, 21.97], [0.75, 0.49, 21.97], [0.0, 4.28, 22.58], [2.87, 1.3, 22.58], [3.62, 5.1, 23.19], [4.99, 2.12, 23.19], [2.11, 1.32, 24.82], [0.76, 4.31, 24.82], [0.0, 2.14, 25.42], [2.88, 5.12, 25.44], [3.63, 2.97, 25.97], [4.99, 5.95, 26.0], [2.12, 5.24, 27.75], [0.77, 2.26, 27.71], [5.68, 0.07, 28.14], [2.96, 3.04, 28.08], [3.64, 0.94, 28.78], [4.99, 3.88, 28.78], [2.11, 8.09, 7.73], [0.75, 11.07, 7.73], [0.08, 8.95, 8.46], [2.79, 5.97, 8.46], [3.63, 9.73, 8.83], [4.98, 6.75, 8.83], [2.11, 6.05, 10.58], [0.76, 9.03, 10.58], [0.0, 6.89, 11.14], [2.87, 9.87, 11.14], [3.63, 7.7, 11.76], [4.99, 10.68, 11.76], [2.12, 9.89, 13.39], [0.75, 6.91, 13.39], [0.0, 10.7, 14.0], [2.87, 7.72, 14.0], [3.62, 11.52, 14.61], [4.99, 8.54, 14.61], [2.12, 7.75, 16.25], [0.75, 10.73, 16.25], [0.0, 8.56, 16.86], [2.87, 11.54, 16.86], [3.62, 9.38, 17.47], [4.99, 6.4, 17.47], [2.12, 11.57, 19.11], [0.75, 8.59, 19.11], [0.0, 6.42, 19.72], [2.87, 9.4, 19.72], [3.62, 7.24, 20.33], [4.99, 10.22, 20.33], [2.12, 9.43, 21.97], [0.75, 6.45, 21.97], [0.0, 10.24, 22.58], [2.87, 7.26, 22.58], [3.62, 11.06, 23.19], [4.99, 8.08, 23.19], [2.11, 7.29, 24.83], [0.76, 10.26, 24.83], [5.74, 8.1, 25.45], [2.88, 11.08, 25.44], [3.63, 8.93, 26.01], [4.99, 11.91, 26.0], [2.11, 11.19, 27.75], [0.76, 8.22, 27.76], [5.68, 6.02, 28.13], [2.95, 9.0, 28.15], [3.64, 6.86, 28.85], [4.98, 9.87, 28.83], [1.81, 4.3, 55.78], [0.39, 6.29, 56.27], [3.22, 6.29, 56.27], [4.68, 6.29, 55.16], [4.67, 4.3, 54.8], [0.34, 6.29, 53.44], [3.25, 6.29, 53.45], [1.8, 6.29, 52.22], [4.68, 4.3, 52.21], [1.79, 4.3, 52.01], [0.36, 6.29, 50.74], [3.23, 6.29, 50.74], [4.67, 8.28, 49.46], [1.8, 8.27, 49.29], [4.67, 6.29, 49.25], [0.4, 6.3, 48.04], [3.2, 6.27, 48.04], [1.8, 8.27, 46.69], [1.8, 6.29, 46.4], [0.44, 6.27, 45.13], [3.16, 6.3, 45.13], [4.67, 8.28, 44.98], [1.8, 6.29, 42.96], [0.29, 4.32, 42.8], [3.31, 4.29, 42.8], [4.67, 4.3, 41.53], [4.67, 6.29, 41.24], [0.32, 8.26, 39.9], [3.27, 8.29, 39.9], [1.8, 4.3, 38.69], [4.67, 6.29, 38.64], [1.79, 6.29, 38.47], [0.36, 4.31, 37.2], [3.23, 4.3, 37.2], [4.61, 6.29, 35.91], [1.83, 6.29, 35.73], [4.69, 4.3, 35.7], [0.4, 4.4, 34.49], [3.18, 4.23, 34.53], [2.08, 6.29, 33.12], [1.9, 4.3, 32.8], [0.49, 8.15, 31.63], [3.37, 8.41, 31.71], [4.66, 6.29, 32.01], [1.81, 8.27, 55.78], [0.39, 10.26, 56.27], [3.22, 10.26, 56.27], [4.68, 10.26, 55.16], [4.67, 8.27, 54.8], [0.34, 10.26, 53.44], [3.25, 10.26, 53.45], [1.8, 10.26, 52.22], [4.68, 8.27, 52.21], [1.79, 8.28, 52.01], [0.36, 10.26, 50.74], [3.23, 10.26, 50.74], [4.67, 0.33, 49.46], [1.8, 0.33, 49.29], [4.67, 10.26, 49.25], [0.4, 10.28, 48.04], [3.2, 10.24, 48.04], [1.8, 0.33, 46.69], [1.8, 10.26, 46.4], [0.44, 10.25, 45.13], [3.16, 10.28, 45.13], [4.67, 0.33, 44.98], [1.8, 10.26, 42.96], [0.29, 8.29, 42.8], [3.31, 8.26, 42.8], [4.67, 8.28, 41.53], [4.67, 10.26, 41.24], [0.32, 0.31, 39.9], [3.27, 0.35, 39.9], [1.8, 8.27, 38.69], [4.67, 10.26, 38.64], [1.79, 10.26, 38.47], [0.36, 8.28, 37.2], [3.23, 8.27, 37.2], [4.7, 10.26, 35.91], [1.79, 10.27, 35.74], [4.68, 8.28, 35.7], [0.36, 8.21, 34.46], [3.17, 8.35, 34.54], [1.71, 10.27, 33.12], [1.9, 8.28, 32.79], [0.63, 0.31, 31.43], [3.48, 0.33, 31.89], [4.95, 10.26, 32.05], [1.81, 0.33, 55.78], [0.39, 2.31, 56.27], [3.22, 2.31, 56.27], [4.68, 2.31, 55.16], [4.67, 0.33, 54.8], [0.34, 2.31, 53.44], [3.25, 2.32, 53.45], [1.8, 2.31, 52.22], [4.68, 0.33, 52.21], [1.79, 0.33, 52.01], [0.36, 2.32, 50.74], [3.23, 2.31, 50.74], [4.67, 4.3, 49.46], [1.8, 4.3, 49.29], [4.67, 2.32, 49.25], [0.4, 2.33, 48.04], [3.2, 2.3, 48.04], [1.8, 4.3, 46.69], [1.8, 2.31, 46.4], [0.44, 2.3, 45.13], [3.16, 2.33, 45.13], [4.67, 4.3, 44.98], [1.8, 2.32, 42.96], [0.29, 0.34, 42.8], [3.31, 0.32, 42.8], [4.67, 0.33, 41.53], [4.67, 2.32, 41.24], [0.32, 4.28, 39.9], [3.27, 4.32, 39.9], [1.8, 0.33, 38.69], [4.67, 2.32, 38.64], [1.79, 2.32, 38.47], [0.36, 0.33, 37.2], [3.23, 0.33, 37.2], [4.72, 2.32, 35.91], [1.78, 2.32, 35.73], [4.66, 0.33, 35.69], [0.28, 0.3, 34.38], [3.09, 0.33, 34.6], [1.67, 2.31, 33.1], [1.89, 0.34, 32.78], [0.47, 4.44, 31.67], [3.34, 4.19, 31.67], [4.95, 2.32, 31.65]], "relaxed_positions_A": [[2.11, 2.13, 7.73], [0.75, 5.12, 7.73], [0.08, 2.99, 8.46], [2.79, 0.01, 8.46], [3.63, 3.77, 8.83], [4.98, 0.79, 8.83], [2.11, 0.09, 10.58], [0.76, 3.07, 10.58], [0.0, 0.93, 11.14], [2.87, 3.91, 11.14], [3.63, 1.74, 11.76], [4.99, 4.72, 11.76], [2.12, 3.93, 13.39], [0.75, 0.95, 13.39], [0.0, 4.74, 14.0], [2.87, 1.76, 14.0], [3.62, 5.56, 14.61], [4.99, 2.58, 14.61], [2.12, 1.79, 16.25], [0.75, 4.77, 16.25], [0.0, 2.6, 16.86], [2.87, 5.58, 16.86], [3.62, 3.42, 17.47], [4.99, 0.44, 17.47], [2.12, 5.61, 19.11], [0.75, 2.63, 19.11], [0.0, 0.46, 19.72], [2.87, 3.44, 19.72], [3.62, 1.28, 20.33], [4.99, 4.26, 20.33], [2.12, 3.47, 21.97], [0.75, 0.49, 21.97], [0.0, 4.28, 22.58], [2.87, 1.3, 22.58], [3.62, 5.1, 23.19], [4.99, 2.12, 23.19], [2.11, 1.32, 24.82], [0.76, 4.31, 24.82], [-0.0, 2.14, 25.42], [2.88, 5.12, 25.43], [3.63, 2.99, 25.98], [4.99, 5.97, 26.01], [2.11, 5.22, 27.75], [0.78, 2.24, 27.72], [5.68, 0.05, 28.15], [2.95, 3.03, 28.1], [3.64, 0.96, 28.79], [4.98, 3.9, 28.78], [2.11, 8.09, 7.73], [0.75, 11.07, 7.73], [0.08, 8.95, 8.46], [2.79, 5.97, 8.46], [3.63, 9.73, 8.83], [4.98, 6.75, 8.83], [2.11, 6.05, 10.58], [0.76, 9.03, 10.58], [0.0, 6.89, 11.14], [2.87, 9.87, 11.14], [3.63, 7.7, 11.76], [4.99, 10.68, 11.76], [2.12, 9.89, 13.39], [0.75, 6.91, 13.39], [0.0, 10.7, 14.0], [2.87, 7.72, 14.0], [3.62, 11.52, 14.61], [4.99, 8.54, 14.61], [2.12, 7.75, 16.25], [0.75, 10.73, 16.25], [0.0, 8.56, 16.86], [2.87, 11.54, 16.86], [3.62, 9.38, 17.47], [4.99, 6.4, 17.47], [2.12, 11.57, 19.11], [0.75, 8.59, 19.11], [0.0, 6.42, 19.72], [2.87, 9.4, 19.72], [3.62, 7.24, 20.33], [4.99, 10.22, 20.33], [2.12, 9.43, 21.97], [0.75, 6.45, 21.97], [0.0, 10.24, 22.58], [2.87, 7.26, 22.58], [3.62, 11.06, 23.19], [4.99, 8.08, 23.19], [2.11, 7.29, 24.83], [0.76, 10.26, 24.83], [5.74, 8.1, 25.44], [2.88, 11.08, 25.44], [3.63, 8.94, 26.02], [4.99, 11.92, 26.01], [2.1, 11.17, 27.76], [0.77, 8.19, 27.77], [5.68, 6.01, 28.13], [2.95, 8.98, 28.16], [3.65, 6.88, 28.85], [4.97, 9.89, 28.83], [1.81, 4.32, 55.73], [0.39, 6.3, 56.22], [3.22, 6.3, 56.22], [4.68, 6.3, 55.12], [4.67, 4.32, 54.76], [0.34, 6.3, 53.4], [3.25, 6.3, 53.4], [1.8, 6.3, 52.18], [4.68, 4.32, 52.16], [1.8, 4.32, 51.97], [0.36, 6.31, 50.7], [3.23, 6.3, 50.69], [4.67, 8.29, 49.42], [1.8, 8.29, 49.25], [4.67, 6.3, 49.2], [0.4, 6.32, 48.0], [3.2, 6.29, 48.0], [1.8, 8.29, 46.65], [1.8, 6.3, 46.36], [0.44, 6.29, 45.09], [3.16, 6.32, 45.09], [4.67, 8.29, 44.93], [1.8, 6.3, 42.91], [0.29, 4.33, 42.76], [3.31, 4.3, 42.76], [4.67, 4.32, 41.49], [4.67, 6.3, 41.2], [0.32, 8.27, 39.85], [3.27, 8.31, 39.85], [1.8, 4.32, 38.64], [4.67, 6.3, 38.6], [1.8, 6.3, 38.43], [0.36, 4.32, 37.15], [3.23, 4.31, 37.15], [4.62, 6.3, 35.86], [1.83, 6.3, 35.69], [4.69, 4.32, 35.66], [0.38, 4.41, 34.43], [3.19, 4.25, 34.48], [2.06, 6.31, 33.1], [1.9, 4.32, 32.76], [0.48, 8.17, 31.58], [3.36, 8.43, 31.67], [4.67, 6.32, 32.09], [1.81, 8.29, 55.73], [0.39, 10.27, 56.22], [3.22, 10.27, 56.22], [4.68, 10.27, 55.12], [4.67, 8.29, 54.76], [0.34, 10.27, 53.4], [3.25, 10.28, 53.4], [1.8, 10.27, 52.18], [4.68, 8.29, 52.16], [1.8, 8.29, 51.97], [0.36, 10.28, 50.7], [3.23, 10.27, 50.69], [4.67, 0.34, 49.42], [1.8, 0.34, 49.25], [4.67, 10.28, 49.2], [0.4, 10.29, 48.0], [3.2, 10.26, 48.0], [1.8, 0.34, 46.65], [1.8, 10.27, 46.36], [0.44, 10.26, 45.09], [3.16, 10.29, 45.09], [4.67, 0.34, 44.93], [1.8, 10.28, 42.91], [0.29, 8.3, 42.76], [3.31, 8.28, 42.76], [4.67, 8.29, 41.49], [4.67, 10.28, 41.2], [0.32, 0.33, 39.85], [3.27, 0.36, 39.85], [1.8, 8.29, 38.64], [4.67, 10.28, 38.6], [1.8, 10.28, 38.43], [0.36, 8.29, 37.15], [3.23, 8.29, 37.15], [4.71, 10.28, 35.86], [1.79, 10.28, 35.69], [4.68, 8.29, 35.67], [0.35, 8.22, 34.4], [3.18, 8.36, 34.49], [1.7, 10.28, 33.09], [1.89, 8.29, 32.75], [0.61, 0.33, 31.4], [3.46, 0.34, 31.85], [4.93, 10.28, 32.1], [1.81, 0.34, 55.73], [0.39, 2.33, 56.22], [3.22, 2.33, 56.22], [4.68, 2.33, 55.12], [4.67, 0.34, 54.76], [0.34, 2.33, 53.4], [3.25, 2.33, 53.4], [1.8, 2.33, 52.18], [4.68, 0.34, 52.16], [1.8, 0.34, 51.97], [0.36, 2.33, 50.7], [3.23, 2.33, 50.69], [4.67, 4.32, 49.42], [1.8, 4.32, 49.25], [4.67, 2.33, 49.2], [0.4, 2.34, 48.0], [3.2, 2.31, 48.0], [1.8, 4.32, 46.65], [1.8, 2.33, 46.36], [0.44, 2.32, 45.09], [3.16, 2.34, 45.09], [4.67, 4.32, 44.93], [1.8, 2.33, 42.91], [0.29, 0.36, 42.76], [3.31, 0.33, 42.76], [4.67, 0.34, 41.49], [4.67, 2.33, 41.2], [0.32, 4.3, 39.85], [3.27, 4.33, 39.85], [1.8, 0.34, 38.64], [4.67, 2.33, 38.6], [1.8, 2.33, 38.43], [0.36, 0.35, 37.15], [3.23, 0.34, 37.15], [4.72, 2.33, 35.86], [1.79, 2.33, 35.69], [4.66, 0.35, 35.65], [0.27, 0.32, 34.33], [3.09, 0.35, 34.56], [1.68, 2.33, 33.07], [1.88, 0.35, 32.74], [0.47, 4.47, 31.62], [3.34, 4.22, 31.63], [4.94, 2.34, 31.76]], "largest_force_eV_per_A": 0.079}, "notes_on_the_results": {"warnings": ["The comparison with measurements had no search of the whole zone, and took every spin–orbit shift from r²SCAN, so it doesn't test how the edges of FeSe₂ are found here."]}, "run_times": ["structure search with the learned potential PET-MAD and D3 (228 atoms): 814 s on 16 vCPUs (AMD EPYC).", "r²SCAN+rVV10 potentials and edges of a bulk crystal in our DFT code, 2 runs (6 to 22 atoms): 6 to 7 s each on 16 vCPUs (AMD EPYC).", "HSE06 band edges of a bulk crystal in our DFT code (6 atoms): 12 s on 16 vCPUs (AMD EPYC).", "HSE06 band edges of a bulk crystal in our DFT code (22 atoms): 16 s on 60 vCPUs (Intel Xeon).", "r²SCAN+rVV10 relaxation of a slab in our DFT code, 3 runs (96 to 228 atoms): 239 to 2,920 s each on 16 vCPUs (Intel Xeon).", "r²SCAN+rVV10 single point of a slab in our DFT code, 3 runs (96 to 228 atoms): 60 to 607 s each on 16 vCPUs (AMD EPYC, Intel Xeon).", "HSE06 band edges of FeSe₂, at listed points and over the zone, in our DFT code (6 atoms): 11 s on 16 vCPUs (AMD EPYC).", "HSE06 band edges of Sr₂Ta₂O₇, at listed points and over the zone, in our DFT code (22 atoms): 18 s on 16 vCPUs (AMD EPYC)."]}